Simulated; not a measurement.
{"formula": "Rb2Ga2Te3", "space_group": "C2/m", "property": "orbital make-up of the electronic states", "method": {"name": "r²SCAN+rVV10, with Löwdin's projections of the states", "program": "our DFT code", "known_error": "In our tests on 61 crystals, our DFT code and VASP agreed within 0.05 eV on a centre and 1 point on a share nine times in ten, but another choice of orbitals often changes a share by 10 to 60% of itself, and typically moves a centre by 0.1 eV, or by 0.3 for an early metal's d and 0.7 for a metal's p."}, "notes": ["Our DFT code projects the states on free atoms' orbitals, made orthogonal by Löwdin's method, and our own script averages over energy, so counts and shares are approximate.", "A shell's centre is the mean energy of the middle 80% of its filled states, over all its element's atoms, and its marks are the means around their 10% and 90% points. Its count includes its share of the bonds, so a formally empty shell has one too.", "Energies are from the valence-band top, and states are counted down to −17 eV. A shell may have gaps between its marks, so its centre is a mean and needn't be a level. Weight in a distant band can pull a mark far out, and the centre too.", "The shares of the highest filled and the lowest empty state are means over any states that are degenerate with them. Those within 0.3 eV can differ, since a flatter band nearby can outweigh that state.", "The rest of the states lies in shells that aren't named, such as most elements' outer s, or in no orbital, as between the atoms. Most metals' empty p shells aren't projected on, so their neighbours' counts and shares take in part of that weight.", "These states are calculated without spin–orbit coupling, which would split Rb 4p and Te 5p.", "The remaining notes are on the crystal's structure and ground state.", "The gap in r²SCAN+rVV10 is typically 20 to 30% too narrow, by our tests."], "values": {"filled_shells": {"Rb 4p": {"electrons_per_atom": 6.0, "centre_eV": -11.38, "lower_mark_eV": -11.8, "upper_mark_eV": -10.6}, "Ga 4s": {"electrons_per_atom": 1.2, "centre_eV": -6.34, "lower_mark_eV": -10.9, "upper_mark_eV": -2.9}, "Ga 4p": {"electrons_per_atom": 1.9, "centre_eV": null, "lower_mark_eV": null, "upper_mark_eV": -1.1}, "Te 5s": {"electrons_per_atom": 1.7, "centre_eV": -10.61, "lower_mark_eV": -11.7, "upper_mark_eV": -7.8}, "Te 5p": {"electrons_per_atom": 4.6, "centre_eV": -1.84, "lower_mark_eV": -4.3, "upper_mark_eV": -0.7}}, "shares_within_0.3_eV_of_the_valence_band_top_percent": {"Te 5p": 72, "Ga 4p": 14, "Ga 4s": 8, "the rest": 6}, "shares_within_0.3_eV_of_the_conduction_band_bottom_percent": {"Te 5p": 36, "Ga 4s": 29, "Te 5s": 14, "Ga 4p": 5, "the rest": 17}, "shares_of_the_highest_filled_state_percent": {"Te 5p": 76, "Ga 4s": 11, "Ga 4p": 9, "the rest": 4}, "shares_of_the_lowest_empty_state_percent": {"Te 5p": 30, "Ga 4s": 28, "Te 5s": 17, "Ga 4p": 3, "the rest": 22}}, "structure": {"cell": {"a": 7.773, "b": 13.424, "c": 9.993, "beta": 104.94}, "sites": [["Rb", "2a", 0, 0, 0], ["Rb", "2d", 0, 0.5, 0.5], ["Rb", "4g", 0, 0.3478, 0], ["Ga", "8j", 0.0411, 0.1686, 0.6263], ["Te", "4i", 0.2131, 0, 0.7286], ["Te", "8j", 0.2379, 0.1817, 0.2615]], "relaxed_in": "r²SCAN+rVV10", "starting_structure": "a guess, made by putting other elements into another crystal's structure, and relaxing or resizing it with learned potentials"}, "ground_state": {"method": "r²SCAN+rVV10", "program": "our DFT code", "energy_above_hull_meV_per_atom": 0, "magnetic_order": "none"}, "notes_on_the_results": {"notes": ["Part of Ga 4p lies far down, among the s bands, which pull its lower mark down to −10.7 eV, and can pull its centre too, which comes out at −3.83 eV, so neither is given as a value.", "The highest energy at which Rb 4p holds most of the states is −10.59 eV, with no empty range between that and the next filled states."]}, "run_times": {"this_property": ["Our DFT code, r²SCAN+rVV10 single point with density of states (14 atoms, 48 k-points, 486-point k-mesh for the density of states): 80 s on 16 vCPUs (Intel Xeon)."]}}